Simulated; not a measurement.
{"property": "nucleation of a metal on a surface: a small cluster, flat against heaped", "metal": "Zn", "atoms": 4, "substrate": "Ru(0001)", "series": ["Zn clusters on Ru(0001), by the number of atoms", "Clusters of 4 atoms on Ru(0001), by the metal", "Clusters of 4 Zn atoms, by the substrate"], "slab": "The slab was cut from the bulk crystal, and its lowest 32 atoms are held. Its cell has 64 atoms.", "method": "Plane-wave PAW DFT, with a dipole correction, a 3×3 k-mesh and 0.15 eV of Gaussian smearing, from which the energies are extrapolated to none. r²SCAN+rVV10 (cutoff 450 eV) chose the structures. RPBE (420 eV) and PBEsol (420 eV) relaxed those again wherever they give a value, with no wider search. Each of these has its own lattice constant, with r²SCAN+rVV10's c/a. In the DFT code each final energy had a search for lower electronic states with collinear spins, which doesn't try every magnetic order. There is no spin–orbit, zero-point or thermal term, and no vibrations were calculated. The free atom is in each method's lowest state, which needn't be the real atom's.", "search": "The learned potentials PET-MAD-S v1.6.0 and PET-OMat-S v1.0.0 (with D3) relaxed 200 random, grown and altered starts, and any that split or came within 4.3 Å of its periodic image was dropped. r²SCAN+rVV10 at 450 eV on a 2×2 k-mesh shifted off Γ began to relax 16 of their low structures, and went on with 7, of which 4 had the full settings. A potential also chose some of the relaxations' steps, but every structure here ends on DFT's own forces (at most 0.06 eV/Å, or 0.08 in the other relaxed methods).", "definitions": "A cluster is heaped if an atom sits on top of others, or stands over 1.2 Å above one and clearly further from the slab, so an upright one counts. Any other is called flat, and can be tilted, puckered or even three-dimensional. Either may be a saddle. One under which a bond of the slab has parted counts apart, as reacted. Reactions, alloying and defects weren't searched for. But for their difference, the energies are of the lower of flat and heaped, and a positive binding is a gain.", "known_errors": "This method missed our own marks against measurements. In r²SCAN+rVV10, dimers' binding on metals had a median error of 47% (0.09 eV; always guessing the measured median gives 34%), too strong in 6 of 14, with the right sign in 10 of 11 changes over 0.1 eV. Lone atoms' binding, nearly all on metals, had a median error of 26% (0.53 eV; always guessing the measured median gives 15%), too strong in 21 of 26, with the right sign in 48 of 62 changes over 0.1 eV. Whether the flat cluster of six is the lower gave the observed wetting in 50 of 59 pairs, and wrongly said 'wets' in 9 and 'does not wet' in 0, while guessing that metals alone are wetted gets 50. No nitride, silica or passivated face was among these. A search of twice the effort from another seed, on 25 random pairs of this sort, ended over 0.1 eV lower for 8 of 129 structures and as much higher for 1 (by at most 1.2 eV, or 11% of that one's binding against free atoms). It found 6 forms that the first hadn't, and missed 3. With a denser mesh (and a metal one layer thicker) or a wider sheet, the binding per atom of 12 clusters of four against free atoms moved by at most 0.09 eV (2%). Heaped less flat moved by at most 0.11 eV (10% of its mean size), but for one case whose new search missed the lowest heap, by 2.0 eV.", "doubts": ["Some of these results are doubtful; see the notes after them."], "energies_eV": {"heaped less flat, for the whole cluster (positive if flat is lower)": {"r²SCAN+rVV10": 1.06, "RPBE": 0.75, "PBEsol": 0.98}, "binding per atom, against lone adatoms": {"r²SCAN+rVV10": 0.07, "RPBE": 0.01, "PBEsol": 0.06}, "binding of the last atom, against a lone adatom": {"r²SCAN+rVV10": 0.1, "RPBE": 0.04, "PBEsol": 0.07}, "energy per atom over the bulk metal": {"r²SCAN+rVV10": -0.45, "RPBE": -0.5, "PBEsol": -0.45}, "binding per atom, against free atoms": {"r²SCAN+rVV10": 2.14, "RPBE": 1.24, "PBEsol": 2.04}, "binding against two clusters, of 2 and 2 atoms": {"r²SCAN+rVV10": 0.24, "RPBE": 0.13, "PBEsol": 0.22}}, "agreement_on_the_sign": {"heaped less flat, for the whole cluster (positive if flat is lower)": "all 3 methods agree", "binding per atom, against lone adatoms": "too close to tell, as a value is within 0.04 eV of zero"}, "structures_in_r²SCAN+rVV10": {"surface_cell_ang": [[10.79, 0.0], [5.39, 9.34]], "flat": {"shape": "planar", "raised_atoms": 0, "distances_between_neighbours_ang": [2.62, 2.67, 2.67, 2.91], "each_atom's_nearest_in_the_slab_ang": ["Ru 2.55, Ru 2.59, Ru 2.62", "Ru 2.54, Ru 2.63, Ru 2.63", "Ru 2.55, Ru 2.59, Ru 2.62", "Ru 2.46, Ru 2.59, Ru 2.59"], "heights_over_the_clean_slab's_highest_atom_but_H_ang": [2.04, 2.08, 2.04, 1.98], "largest_move_of_a_slab_atom_but_H_ang": 0.09, "bader_charge_e": 0.63, "atoms'_Hirshfeld_moments_muB": [0.0, 0.0, 0.0, 0.0], "moment_of_the_cell_muB": 0.0, "work_function_eV": 4.32, "binding_within_the_cluster_lifted_off_and_frozen_eV": 0.66, "binding_of_that_frozen_cluster_to_the_slab_eV": 7.9, "distance_to_its_periodic_image_ang": 5.8, "atoms_from_its_middle_ang": ["Zn -0.99 -2.08 0.01", "Zn 0.38 0.22 0.04", "Zn -2.29 0.19 0.01", "Zn 2.90 1.67 -0.06"], "nearest_slab_atoms_ang": ["Ru 1.64 0.95 -2.04", "Ru -1.02 1.04 -2.03", "Ru 0.39 -1.40 -2.03", "Ru -2.45 -1.41 -2.02", "Ru 3.03 3.36 -2.03", "Ru 4.42 0.94 -2.03", "Ru -3.74 0.97 -2.02", "Ru -1.03 -3.73 -2.02"]}, "heaped": {"shape": "three-dimensional", "raised_atoms": 1, "distances_between_neighbours_ang": [2.49, 2.49, 2.49, 2.9, 2.91, 2.92], "each_atom's_nearest_in_the_slab_ang": ["Ru 2.54, Ru 2.61, Ru 2.61", "Ru 2.54, Ru 2.61, Ru 2.61", "Ru 2.53, Ru 2.61, Ru 2.61", "Ru 4.18"], "heights_over_the_clean_slab's_highest_atom_but_H_ang": [2.06, 2.06, 2.06, 3.9], "largest_move_of_a_slab_atom_but_H_ang": 0.06, "bader_charge_e": 0.49, "atoms'_Hirshfeld_moments_muB": [0.0, 0.0, 0.0, 0.0], "moment_of_the_cell_muB": 0.0, "work_function_eV": 4.29, "binding_within_the_cluster_lifted_off_and_frozen_eV": 1.22, "binding_of_that_frozen_cluster_to_the_slab_eV": 6.28, "distance_to_its_periodic_image_ang": 7.9, "atoms_from_its_middle_ang": ["Zn -1.46 0.83 -0.46", "Zn 0.00 -1.68 -0.46", "Zn 1.46 0.84 -0.46", "Zn 0.00 0.01 1.38"], "nearest_slab_atoms_ang": ["Ru 2.74 1.58 -2.52", "Ru -2.74 1.58 -2.52", "Ru 0.00 -3.16 -2.52", "Ru -1.39 -0.80 -2.49", "Ru 1.39 -0.80 -2.49", "Ru 0.00 1.61 -2.49"]}}, "lone_adatom": {"binding_against_the_free_atom_eV": {"r²SCAN+rVV10": 2.07, "RPBE": 1.23, "PBEsol": 1.98}, "in_r²SCAN+rVV10": {"each_atom's_nearest_in_the_slab_ang": ["Ru 2.54, Ru 2.54, Ru 2.54"], "heights_over_the_clean_slab's_highest_atom_but_H_ang": [1.97], "largest_move_of_a_slab_atom_but_H_ang": 0.06, "bader_charge_e": 0.22, "atoms'_Hirshfeld_moments_muB": [0.0], "moment_of_the_cell_muB": 0.0, "work_function_eV": 4.77}}, "free_atom's_unpaired_electrons": {"r²SCAN+rVV10": 0.0, "RPBE": 0.0, "PBEsol": 0.0}, "bulk_metal_cohesive_energy_eV": {"r²SCAN+rVV10": 1.69, "RPBE": 0.74, "PBEsol": 1.58}, "clean_slab_in_r²SCAN+rVV10": {"work_function_eV": 5.15}, "other_runs": "Those of the lone adatom, the clean slab and the other references are in this pair's record of two atoms, and each smaller cluster's in its own.", "notes_on_the_results": {"doubts": ["With 4 Zn a learned potential gave a lower structure that came too near its periodic image, such as an endless chain, so a larger cell may hold a lower and longer shape.", "The program questioned the state or energy of the lone adatom in r²SCAN+rVV10 (unconfirmed_nonmagnetic_state), the flat cluster of 3 in r²SCAN+rVV10 (unconfirmed_nonmagnetic_state) and the heaped cluster in r²SCAN+rVV10 (unconfirmed_nonmagnetic_state)."]}, "run_times": ["search for a cluster's structures on the learned potential PET-MAD-S v1.6.0 (68 atoms): 413 s on 8 vCPUs (AMD EPYC).", "search for a cluster's structures on the learned potential PET-OMat-S v1.0.0 (68 atoms): 195 s on 8 vCPUs (AMD EPYC).", "r²SCAN+rVV10 points of a first look at a cluster (first steps chosen on PET-MAD-S v1.6.0, corrected to them), in the DFT code, 11 runs (68 atoms): 113 to 238 s each on 8 vCPUs (AMD EPYC 9755, Intel Xeon).", "r²SCAN+rVV10 points of a first look at a cluster (first steps chosen on PET-OMat-S v1.0.0, corrected to them), in the DFT code, 5 runs (68 atoms): 79 to 140 s each on 8 vCPUs (AMD EPYC, AMD EPYC 9755, Intel Xeon).", "r²SCAN+rVV10 points that relax a cluster (first steps chosen on PET-MAD-S v1.6.0, corrected to them), in the DFT code (68 atoms): 63 s on 8 vCPUs (Intel Xeon).", "r²SCAN+rVV10 points that relax a cluster, with the search for lower states (first steps chosen on PET-MAD-S v1.6.0, corrected to them), in the DFT code, 2 runs (68 atoms): 1,162 to 1,835 s each on 16 vCPUs (AMD EPYC, Intel Xeon).", "r²SCAN+rVV10 points that relax a cluster, with the search for lower states (first steps chosen on PET-OMat-S v1.0.0, corrected to them), in the DFT code, 2 runs (68 atoms): 1,422 to 2,499 s each on 16 vCPUs (AMD EPYC, Intel Xeon).", "RPBE points that relax a cluster, with the search for lower states (first steps chosen on PET-OMat-S v1.0.0, corrected to them), in the DFT code, 2 runs (68 atoms): 408 to 424 s each on 16 vCPUs (Intel Xeon).", "PBEsol points that relax a cluster, with the search for lower states (first steps chosen on PET-OMat-S v1.0.0, corrected to them), in the DFT code, 2 runs (68 atoms): 352 to 365 s each on 16 vCPUs (Intel Xeon).", "r²SCAN+rVV10 single points of a cluster lifted off its slab, with the search for lower states, in the DFT code, 2 runs (4 atoms): 42 to 114 s each on 8 vCPUs (AMD EPYC, Intel Xeon)."]}